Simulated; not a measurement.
{"material": "Cmcm Ca₃VN₃(010) on P-3m1 HfS₂(0001)", "family": "junctions of semiconductors and insulators", "design": {"substrate": "HfS2", "film": "Ca3VN3", "fit": 1}, "method": "One abrupt interface between two stoichiometric slabs in vacuum, at 0 K, with the film strained to the substrate. Indices are on the axes of each space group's standard setting. Each crystal was relaxed beforehand in r²SCAN+rVV10 in VASP. The learned potential PET-MAD ranked its faces and endings, and with D3 chose the arrangement, and but for magnetic metals and some other magnets set the film's thinning and inner displacements and each slab's far face, which DFT holds as they are. r²SCAN+rVV10 in our DFT code (PAW, 480 eV, dipole correction) relaxed up to 6 Å on each side of the interface, and the same atoms of each slab alone, for up to three pairs of endings. The values are those of the pair with the highest work of separation less the cost of its two cuts, which is the potential's less what the bare slabs gain in DFT. Band edges are those of the unstrained bulk crystals in HSE06, plus any spin–orbit shift from r²SCAN in VASP, lined up by the atoms' potentials in each slab's middle, and followed to the interface along any field there.", "check_against_measurements": {"summary": "The valence offsets were compared with published measurements on 103 pairs, whatever face was measured, and the conduction offsets on 40, many of them derived from measured gaps. They were 0.91 and 0.93 eV off (root mean square). Half of the valence offsets were within 0.38 eV, but 19 missed by over 1 eV, and the worst by 3.9 eV. Sorted afterwards, those with a face that is said to be made neutral by a partly filled plane, or with a warning of a field, did no better than predicting no change, and those with a gap of over 6 eV were about 1.2 eV off. The work and the dipole are unchecked. About a fifth of the library was added after this comparison: most of its magnets, ordered alloys and semimetals, every crystal of over 24 atoms, and those with Pr, Nd or a noble gas.", "properties": {"valence offset": {"bar": "missed, with a mean error in a change of 0.92 eV, against a bar of 0.35 and 1.76 for predicting no change", "least_change_taken_as_resolved": "0.95 eV"}, "conduction offset": {"bar": "missed, with a mean error in a change of 0.70 eV, against a bar of 0.35 and 1.42 for predicting no change", "least_change_taken_as_resolved": "0.95 eV"}}}, "warnings": ["Nothing tests how far the two crystals would react in time, or whether this interface could be grown. Other faces, endings or oxygen contents can give very different values."], "caution": "Some of these results are doubtful; see the notes after them.", "substrate": {"formula": "HfS2", "space_group": "P-3m1", "lattice_lengths_A": [3.63, 3.63, 5.885], "face": "(0001)", "cells_in_the_ending": 1, "outer_planes_before_relaxing": "S, Hf at 1.4 Å, S at 2.9 Å", "on_the_relaxed_bare_face": "each element's outermost atom lies at a depth of 0.0 Å for S and 1.4 Å for Hf", "hse06_gap_eV": 1.85, "r2scan_rvv10_gap_without_spin_orbit_coupling_eV": 1.33, "spin_orbit_coupling_included": true, "bare_ionisation_energy_eV": 6.81, "bare_electron_affinity_eV": 4.96}, "film": {"formula": "Ca3VN3", "space_group": "Cmcm", "lattice_lengths_A": [8.495, 10.317, 5.046], "face": "(010)", "cells_in_the_ending": 1, "outer_planes_before_relaxing": "Ca₃N₃, V at 0.9 Å, V at 2.0 Å, Ca₃N₃ at 2.8 Å", "on_the_relaxed_bare_face": "each element's outermost atom lies at a depth of 0.0 Å for Ca, 0.3 Å for N and 1.1 Å for V", "note": "The lattice lengths are the unstrained crystal's, and the bare levels the strained film's.", "hse06_gap_eV": 1.91, "r2scan_rvv10_gap_without_spin_orbit_coupling_eV": 1.05, "spin_orbit_coupling_included": false, "bare_ionisation_energy_eV": 2.54, "bare_electron_affinity_eV": 0.63}, "fit": "2 cells of Ca₃VN₃(010) on 7 of HfS₂(0001), with [10-1] along [5-4-10], in 79.9 Å² and 224 atoms; the film is strained by −2.1% and −4.9% in the plane and +2.5% along its normal", "values": {"valence_offset_eV": 1.06, "conduction_offset_eV": 1.12, "work_of_separation_J_per_m2": 0.96, "shortest_distance_across_A": 2.99, "interface_dipole_eV": -3.21, "alignment": "staggered (type II), with the lower conduction edge in HfS₂ and the higher valence edge in Ca₃VN₃"}, "standard_errors": {"valence_offset_eV": 0.2, "conduction_offset_eV": 0.2, "interface_dipole_eV": 0.2}, "definitions": {"valence_offset_eV": "The film's valence edge less the substrate's.", "conduction_offset_eV": "The film's conduction edge less the substrate's.", "work_of_separation_J_per_m2": "The energy to part the interface into two relaxed slabs, with the film still strained.", "shortest_distance_across_A": "The shortest distance between an atom of the substrate and one of the film.", "interface_dipole_eV": "How far joining raises the film's levels against the substrate's, from where a common vacuum level puts them.", "standard_errors": "Rough allowances for tied endings, a field in a slab, charge in r²SCAN's bands or a semimetal's gap on the k-mesh. They aren't statistical, and leave out the method's own error."}, "search": ["the learned potential PET-MAD, with D3's dispersion, relaxed 32 placings, and has a work of separation of 1.24 J/m² for this one", "HfS₂ ends, before relaxing and in one cell of its face, in S, Hf at 1.4 Å, S at 2.9 Å", "Ca₃VN₃ ends, before relaxing and in one cell of its face, in Ca₃N₃, V at 0.9 Å, V at 2.0 Å, Ca₃N₃ at 2.8 Å"], "other_endings": [], "bonding": "shortest distance across 2.99 Å (Ca–S, the film's atom first); contacts within 1.17 times their covalent radii and 0.7 Å of both atoms' shortest: Ca–S 13.8 per nm² at 2.99–3.27 Å", "structure": {"cell_A": [[-1.815, 9.431, 0.0], [-7.26, -6.287, 0.0], [0.0, 0.0, 60.48]], "symbols": "S Hf S S Hf S S Hf S S Hf S S Hf S S Hf S S Hf S S Hf S S Hf S S Hf S S Hf S S Hf S S Hf S S Hf S S Hf S S Hf S S Hf S S Hf S S Hf S S Hf S S Hf S S Hf S S Hf S S Hf S S Hf S S Hf S S Hf S S Hf S Ca Ca Ca N N N V V N N N Ca Ca Ca Ca Ca Ca N N N V V N N N Ca Ca Ca Ca Ca Ca N N N V V N N N Ca Ca Ca Ca Ca Ca N N N V V N N N Ca Ca Ca Ca Ca Ca N N N V V N N N Ca Ca Ca Ca Ca Ca N N N V V N N N Ca Ca Ca Ca Ca Ca N N N V V N N N Ca Ca Ca Ca Ca Ca N N N V V N N N Ca Ca Ca Ca Ca Ca N N N V V N N N Ca Ca Ca Ca Ca Ca N N N V V N N N Ca Ca Ca", "substrate_atoms": 84, "positions_from_the_learned_potential_A": [[-3.63, -2.1, 6.56], [-5.45, -3.16, 7.99], [-5.45, -1.06, 9.43], [-3.63, -2.1, 12.44], [-5.44, -3.14, 13.87], [-5.44, -1.05, 15.31], [-3.63, -2.1, 18.32], [-5.44, -3.14, 19.76], [-5.44, -1.05, 21.19], [-3.63, -2.11, 24.13], [-5.46, -3.16, 25.52], [-5.44, -1.07, 27.02], [-5.45, 1.04, 6.56], [-7.27, -0.01, 7.99], [-7.26, 2.09, 9.43], [-5.44, 1.05, 12.44], [-7.26, 0.0, 13.87], [-7.26, 2.1, 15.31], [-5.44, 1.05, 18.32], [-7.26, 0.0, 19.76], [-7.26, 2.1, 21.19], [-5.48, 1.04, 24.12], [-7.26, -0.03, 25.55], [-7.27, 2.07, 27.03], [-1.82, 1.04, 6.56], [-3.64, -0.01, 7.99], [-3.63, 2.09, 9.43], [-1.81, 1.05, 12.44], [-3.63, 0.0, 13.87], [-3.63, 2.1, 15.31], [-1.81, 1.05, 18.32], [-3.63, 0.0, 19.76], [-3.63, 2.1, 21.19], [-1.84, 1.07, 24.13], [-3.66, -0.01, 25.51], [-3.68, 2.11, 27.04], [-3.63, 4.18, 6.56], [-5.45, 3.13, 7.99], [-5.45, 5.23, 9.43], [-3.63, 4.19, 12.44], [-5.44, 3.14, 13.87], [-5.44, 5.24, 15.31], [-3.63, 4.19, 18.32], [-5.44, 3.14, 19.76], [-5.44, 5.24, 21.19], [-3.63, 4.21, 24.15], [-5.48, 3.16, 25.5], [-5.5, 5.23, 27.03], [-7.26, 4.18, 6.56], [-1.82, 9.42, 7.99], [-7.26, -4.2, 9.43], [-7.26, 4.19, 12.44], [0.0, 0.0, 13.87], [-7.26, -4.19, 15.31], [-7.26, 4.19, 18.32], [0.0, 0.0, 19.76], [-7.26, -4.19, 21.19], [-7.29, 4.18, 24.1], [-0.03, -0.01, 25.51], [-7.27, -4.23, 27.05], [-7.26, -2.1, 6.56], [-1.82, 3.13, 7.99], [-1.82, 5.23, 9.43], [-7.26, -2.1, 12.44], [-1.81, 3.14, 13.87], [-1.81, 5.24, 15.31], [-7.26, -2.1, 18.32], [-1.81, 3.14, 19.76], [-1.81, 5.24, 21.19], [-7.29, -2.11, 24.14], [-1.83, 3.15, 25.57], [-1.83, 5.23, 27.13], [-1.82, 7.33, 6.56], [-3.64, 6.27, 7.99], [-1.82, -1.06, 9.43], [-1.81, 7.33, 12.44], [-3.63, 6.29, 13.87], [-1.81, -1.05, 15.31], [-1.81, 7.33, 18.32], [-3.63, 6.29, 19.76], [-1.81, -1.05, 21.19], [-1.84, 7.3, 24.16], [-3.66, 6.28, 25.59], [-1.84, -1.01, 27.05], [-1.87, 5.2, 53.92], [-7.62, -4.05, 53.65], [-6.11, 0.3, 53.64], [-8.31, 1.28, 53.53], [-2.7, 2.83, 53.54], [-6.87, -1.87, 53.53], [-3.23, 1.27, 52.84], [-6.86, -1.87, 51.73], [-3.24, 1.27, 51.02], [-6.33, -0.34, 50.98], [-7.39, -3.4, 50.97], [-2.46, 3.52, 50.91], [-8.55, 0.59, 50.91], [-0.97, 0.49, 50.81], [-3.23, 1.27, 48.57], [-6.28, -0.21, 48.51], [-7.45, -3.54, 48.51], [-2.4, 3.68, 48.41], [-1.35, 6.72, 48.41], [-0.96, 0.49, 48.35], [-1.87, 5.2, 47.61], [-0.96, 0.49, 46.53], [-1.87, 5.2, 45.79], [-0.44, 2.01, 45.73], [-6.03, 0.54, 45.74], [-8.35, 1.18, 45.63], [-2.65, 2.94, 45.63], [-6.86, -1.87, 45.57], [-1.87, 5.2, 43.29], [-7.64, -4.14, 43.23], [-6.08, 0.39, 43.23], [-8.3, 1.32, 43.12], [-2.71, 2.79, 43.12], [-6.86, -1.87, 43.07], [-3.23, 1.27, 42.33], [-6.86, -1.87, 41.24], [-3.23, 1.27, 40.51], [-6.34, -0.35, 40.45], [-7.39, -3.39, 40.45], [-2.45, 3.54, 40.35], [-8.55, 0.58, 40.34], [-0.97, 0.49, 40.28], [-3.23, 1.27, 38.0], [-6.28, -0.21, 37.94], [-7.45, -3.54, 37.94], [-2.4, 3.68, 37.84], [-1.35, 6.72, 37.84], [-0.96, 0.49, 37.78], [-1.87, 5.2, 37.04], [-0.96, 0.49, 35.96], [-1.87, 5.2, 35.22], [-0.44, 2.01, 35.16], [-6.03, 0.54, 35.16], [-8.35, 1.18, 35.06], [-2.65, 2.94, 35.06], [-6.86, -1.87, 35.0], [-1.87, 5.2, 32.69], [-7.64, -4.12, 32.6], [-6.08, 0.4, 32.62], [-8.29, 1.35, 32.67], [-2.71, 2.78, 32.67], [-6.85, -1.86, 32.58], [-3.22, 1.27, 31.85], [-6.85, -1.84, 30.78], [-3.21, 1.25, 30.08], [-6.35, -0.27, 30.12], [-7.43, -3.39, 30.13], [-2.49, 3.44, 29.55], [-8.53, 0.7, 29.58], [-0.97, 0.51, 29.48], [-4.6, -2.66, 53.92], [-4.9, 3.81, 53.65], [-1.58, -1.27, 53.64], [-3.78, -0.29, 53.53], [-7.24, 4.4, 53.54], [-4.15, 5.99, 53.53], [-7.77, 2.84, 52.84], [-4.14, 5.98, 51.73], [-7.77, 2.84, 51.02], [-3.61, 7.52, 50.98], [-4.67, 4.45, 50.97], [-5.18, -4.34, 50.91], [-4.01, -0.98, 50.91], [-5.5, 2.06, 50.81], [-7.77, 2.84, 48.57], [-3.56, 7.65, 48.51], [-4.72, 4.32, 48.51], [-5.12, -4.18, 48.41], [-4.07, -1.14, 48.41], [-5.5, 2.06, 48.35], [-4.59, -2.66, 47.61], [-5.5, 2.06, 46.53], [-4.6, -2.66, 45.79], [-4.98, 3.58, 45.73], [-1.49, -1.04, 45.74], [-3.82, -0.39, 45.63], [-7.19, 4.51, 45.63], [-4.14, 5.99, 45.57], [-4.6, -2.66, 43.29], [-4.92, 3.72, 43.23], [-1.55, -1.18, 43.23], [-3.76, -0.25, 43.12], [-7.24, 4.36, 43.12], [-4.14, 5.99, 43.07], [-7.77, 2.84, 42.33], [-4.14, 5.99, 41.24], [-7.77, 2.84, 40.51], [-3.61, 7.51, 40.45], [-4.67, 4.46, 40.45], [-5.18, -4.32, 40.35], [-4.01, -0.99, 40.34], [-5.5, 2.06, 40.28], [-7.77, 2.84, 38.0], [-3.56, 7.65, 37.94], [-4.72, 4.32, 37.94], [-5.12, -4.18, 37.84], [-4.07, -1.14, 37.84], [-5.5, 2.06, 37.78], [-4.59, -2.66, 37.04], [-5.5, 2.06, 35.96], [-4.6, -2.66, 35.22], [-4.98, 3.58, 35.16], [-1.49, -1.04, 35.16], [-3.82, -0.39, 35.06], [-7.19, 4.51, 35.06], [-4.14, 5.99, 35.0], [-4.6, -2.66, 32.7], [-4.92, 3.72, 32.62], [-1.55, -1.2, 32.61], [-3.75, -0.23, 32.66], [-7.25, 4.35, 32.67], [-4.15, 5.97, 32.58], [-7.77, 2.85, 31.85], [-4.15, 5.96, 30.78], [-7.82, 2.89, 30.08], [-3.6, 7.51, 30.14], [-4.68, 4.39, 30.11], [-5.23, -4.41, 29.6], [-3.97, -0.9, 29.63], [-5.5, 2.06, 29.48]], "relaxed_positions_A": [[-3.63, -2.1, 6.56], [-5.45, -3.16, 7.99], [-5.45, -1.06, 9.43], [-3.63, -2.1, 12.44], [-5.44, -3.14, 13.87], [-5.44, -1.05, 15.31], [-3.63, -2.1, 18.32], [-5.44, -3.14, 19.76], [-5.44, -1.05, 21.19], [-3.63, -2.12, 24.13], [-5.46, -3.17, 25.53], [-5.44, -1.09, 27.04], [-5.45, 1.04, 6.56], [-7.27, -0.01, 7.99], [-7.26, 2.09, 9.43], [-5.44, 1.05, 12.44], [-7.26, 0.0, 13.87], [-7.26, 2.1, 15.31], [-5.44, 1.05, 18.32], [-7.26, 0.0, 19.76], [-7.26, 2.1, 21.19], [-5.48, 1.03, 24.12], [-7.27, -0.04, 25.57], [-7.28, 2.06, 27.05], [-1.82, 1.04, 6.56], [-3.64, -0.01, 7.99], [-3.63, 2.09, 9.43], [-1.81, 1.05, 12.44], [-3.63, 0.0, 13.87], [-3.63, 2.1, 15.31], [-1.81, 1.05, 18.32], [-3.63, 0.0, 19.76], [-3.63, 2.1, 21.19], [-1.84, 1.06, 24.13], [-3.67, -0.03, 25.52], [-3.68, 2.09, 27.05], [-3.63, 4.18, 6.56], [-5.45, 3.13, 7.99], [-5.45, 5.23, 9.43], [-3.63, 4.19, 12.44], [-5.44, 3.14, 13.87], [-5.44, 5.24, 15.31], [-3.63, 4.19, 18.32], [-5.44, 3.14, 19.76], [-5.44, 5.24, 21.19], [-3.64, 4.2, 24.16], [-5.48, 3.14, 25.52], [-5.49, 5.21, 27.05], [-7.26, 4.18, 6.56], [-1.82, 9.42, 7.99], [-7.26, -4.2, 9.43], [-7.26, 4.19, 12.44], [0.0, 0.0, 13.87], [-7.26, -4.19, 15.31], [-7.26, 4.19, 18.32], [0.0, 0.0, 19.76], [-7.26, -4.19, 21.19], [-7.3, 4.17, 24.11], [-0.04, -0.02, 25.52], [-7.27, -4.24, 27.05], [-7.26, -2.1, 6.56], [-1.82, 3.13, 7.99], [-1.82, 5.23, 9.43], [-7.26, -2.1, 12.44], [-1.81, 3.14, 13.87], [-1.81, 5.24, 15.31], [-7.26, -2.1, 18.32], [-1.81, 3.14, 19.76], [-1.81, 5.24, 21.19], [-7.3, -2.11, 24.15], [-1.84, 3.13, 25.58], [-1.84, 5.21, 27.13], [-1.82, 7.33, 6.56], [-3.64, 6.27, 7.99], [-1.82, -1.06, 9.43], [-1.81, 7.33, 12.44], [-3.63, 6.29, 13.87], [-1.81, -1.05, 15.31], [-1.81, 7.33, 18.32], [-3.63, 6.29, 19.76], [-1.81, -1.05, 21.19], [-1.84, 7.29, 24.17], [-3.67, 6.27, 25.6], [-1.85, -1.03, 27.06], [-1.87, 5.21, 54.01], [-7.61, -4.03, 53.74], [-6.11, 0.31, 53.73], [-8.31, 1.29, 53.62], [-2.69, 2.84, 53.63], [-6.86, -1.86, 53.62], [-3.23, 1.28, 52.93], [-6.86, -1.86, 51.82], [-3.23, 1.28, 51.11], [-6.33, -0.33, 51.07], [-7.39, -3.39, 51.06], [-2.45, 3.54, 51.0], [-8.54, 0.6, 51.0], [-0.96, 0.5, 50.9], [-3.23, 1.28, 48.66], [-6.28, -0.19, 48.6], [-7.44, -3.52, 48.6], [-2.39, 3.69, 48.5], [-1.34, 6.74, 48.5], [-0.96, 0.5, 48.44], [-1.87, 5.21, 47.7], [-0.96, 0.5, 46.62], [-1.87, 5.21, 45.88], [-0.43, 2.02, 45.82], [-6.02, 0.55, 45.82], [-8.35, 1.19, 45.72], [-2.65, 2.95, 45.72], [-6.86, -1.86, 45.66], [-1.87, 5.21, 43.38], [-7.64, -4.12, 43.32], [-6.08, 0.41, 43.31], [-8.29, 1.33, 43.21], [-2.7, 2.81, 43.21], [-6.86, -1.86, 43.16], [-3.23, 1.28, 42.42], [-6.86, -1.86, 41.33], [-3.23, 1.28, 40.6], [-6.33, -0.34, 40.54], [-7.38, -3.38, 40.54], [-2.45, 3.55, 40.44], [-8.54, 0.59, 40.43], [-0.96, 0.5, 40.37], [-3.23, 1.28, 38.09], [-6.28, -0.19, 38.03], [-7.44, -3.52, 38.03], [-2.39, 3.69, 37.93], [-1.34, 6.74, 37.93], [-0.96, 0.5, 37.87], [-1.87, 5.21, 37.13], [-0.96, 0.5, 36.05], [-1.87, 5.21, 35.31], [-0.43, 2.02, 35.25], [-6.02, 0.55, 35.25], [-8.35, 1.19, 35.15], [-2.65, 2.95, 35.15], [-6.86, -1.86, 35.09], [-1.87, 5.22, 32.8], [-7.64, -4.1, 32.67], [-6.08, 0.4, 32.69], [-8.28, 1.37, 32.73], [-2.71, 2.77, 32.73], [-6.85, -1.84, 32.63], [-3.22, 1.28, 31.9], [-6.85, -1.83, 30.82], [-3.18, 1.26, 30.13], [-6.33, -0.27, 30.14], [-7.41, -3.37, 30.16], [-2.48, 3.44, 29.57], [-8.51, 0.71, 29.56], [-0.95, 0.51, 29.49], [-4.59, -2.64, 54.01], [-4.89, 3.83, 53.74], [-1.57, -1.26, 53.73], [-3.77, -0.28, 53.62], [-7.23, 4.41, 53.63], [-4.14, 6.0, 53.62], [-7.76, 2.85, 52.93], [-4.13, 6.0, 51.82], [-7.77, 2.86, 51.11], [-3.6, 7.53, 51.07], [-4.67, 4.47, 51.06], [-5.17, -4.32, 51.0], [-4.01, -0.97, 51.0], [-5.5, 2.07, 50.9], [-7.76, 2.86, 48.66], [-3.55, 7.66, 48.6], [-4.72, 4.34, 48.6], [-5.11, -4.17, 48.5], [-4.06, -1.12, 48.5], [-5.5, 2.07, 48.44], [-4.59, -2.64, 47.7], [-5.5, 2.07, 46.62], [-4.59, -2.64, 45.88], [-4.97, 3.59, 45.82], [-1.48, -1.02, 45.82], [-3.81, -0.38, 45.72], [-7.18, 4.52, 45.72], [-4.14, 6.0, 45.66], [-4.59, -2.64, 43.38], [-4.91, 3.73, 43.32], [-1.54, -1.17, 43.31], [-3.75, -0.24, 43.21], [-7.24, 4.38, 43.21], [-4.14, 6.0, 43.16], [-7.76, 2.86, 42.42], [-4.14, 6.0, 41.33], [-7.77, 2.86, 40.6], [-3.61, 7.52, 40.54], [-4.66, 4.48, 40.54], [-5.17, -4.31, 40.44], [-4.01, -0.98, 40.43], [-5.5, 2.07, 40.37], [-7.76, 2.86, 38.09], [-3.55, 7.66, 38.03], [-4.72, 4.34, 38.03], [-5.11, -4.17, 37.93], [-4.06, -1.12, 37.93], [-5.5, 2.07, 37.87], [-4.59, -2.64, 37.13], [-5.5, 2.07, 36.05], [-4.59, -2.64, 35.31], [-4.97, 3.59, 35.25], [-1.48, -1.02, 35.25], [-3.81, -0.38, 35.15], [-7.18, 4.52, 35.15], [-4.14, 6.0, 35.09], [-4.59, -2.64, 32.81], [-4.91, 3.74, 32.69], [-1.54, -1.19, 32.67], [-3.74, -0.22, 32.72], [-7.25, 4.36, 32.72], [-4.14, 5.99, 32.63], [-7.77, 2.86, 31.9], [-4.14, 5.97, 30.82], [-7.8, 2.89, 30.12], [-3.58, 7.51, 30.16], [-4.66, 4.41, 30.14], [-5.22, -4.4, 29.6], [-3.95, -0.88, 29.62], [-5.49, 2.07, 29.5]], "largest_force_eV_per_A": 0.013}, "notes_on_the_results": {"warnings": ["In the slab of Ca₃VN₃, the elements' potentials have shifted from the bulk's by amounts that differ by 0.26 eV, and their mean places its edges.", "In r²SCAN's narrower gaps the two crystals' bands overlap, so charge that passes between them may make the offsets too small."]}, "run_times": ["structure search with the learned potential PET-MAD and D3 (224 atoms): 297 s on 16 vCPUs (AMD EPYC).", "r²SCAN+rVV10 potentials and edges of a bulk crystal in our DFT code, 2 runs (3 to 14 atoms): 5 s each on 16 vCPUs (AMD EPYC).", "HSE06 band edges of a bulk crystal in our DFT code, 2 runs (3 to 14 atoms): 8 to 10 s each on 16 vCPUs (AMD EPYC).", "r²SCAN+rVV10 relaxation of a slab in our DFT code, 3 runs (84 to 224 atoms): 29 to 1,701 s each on 16 vCPUs (AMD EPYC, Intel Xeon).", "r²SCAN+rVV10 single point of a slab in our DFT code (224 atoms): 1,245 s on 60 vCPUs (Intel Xeon).", "r²SCAN+rVV10 single point of a slab in our DFT code, 2 runs (84 to 140 atoms): 191 to 215 s each on 16 vCPUs (Intel Xeon)."]}